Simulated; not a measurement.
{"formula": "Ba2C2At", "space_group": "C2/c", "property": "Bader charges", "method": {"name": "r²SCAN+rVV10, with Bader's analysis of the density", "program": "our DFT code", "known_error": "In our tests on over 100 crystals, our DFT code's and VASP's mean charges of an element differed by 0.01 e in the median, and by about 0.3 e at most, in perchlorates, where our DFT code's match a calculation with all the electrons."}, "notes": ["A Bader charge is not an oxidation state: in a salt it's usually smaller, and in an alloy it also counts how the atoms share the space.", "Our own script averages the atoms' charges, and gives any maximum of the density on a bond between two like atoms of a non-metal or metalloid to those atoms.", "Electrons between the atoms, as in an electride, count as an atom's unless the density has a maximum there.", "The values leave out spin–orbit coupling.", "The remaining notes are on the crystal's structure and ground state.", "Nearly all the compounds of At from which the hull is built are copies of like elements' compounds, so a missing competing phase is likelier than usual.", "Spin–orbit coupling, left out unless a result names it, is strong in At. In our r²SCAN tests it raised four astatides' formation energies by 0.2 eV per At atom, lowered KAtF₄'s by as much, and narrowed the astatides' gaps by up to 0.9 eV."], "values": {"mean_charges_e": {"Ba": 1.34, "C": -0.93, "At": -0.82}, "mean_basin_volumes_Å3": {"Ba": 29.5, "C": 19.9, "At": 55.3}}, "structure": {"cell": {"a": 16.919, "b": 4.71, "c": 7.884, "beta": 100.9}, "sites": [["Ba", "8f", 0.1526, 0.1904, 0.1448], ["C", "8f", 0.231, 0.3524, 0.5271], ["At", "4e", 0, 0.7006, 0.25]], "relaxed_in": "r²SCAN+rVV10", "starting_structure": "a guess, made by putting other elements into another crystal's structure, with its cell estimated from like compounds, by learned potentials and a fit to DFT's volumes"}, "ground_state": {"method": "r²SCAN+rVV10", "program": "our DFT code", "energy_above_hull_meV_per_atom": 0, "magnetic_order": "none"}, "notes_on_the_results": {"notes": ["The remaining notes are on the crystal's structure and ground state.", "The crystal's relaxation began in space group P-1 with 10 atoms in the primitive cell, and ended within 0.03 Å of the higher symmetry of space group C2/c."]}, "run_times": {"this_property": ["Our DFT code, r²SCAN+rVV10 single point with Bader charges (10 atoms, 320 k-points): 48 s on 16 vCPUs (Intel Xeon)."]}}